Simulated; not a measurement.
{"series": "Covers on the 0.75 nm (110) film of CoSi2 (fluorite)", "what_changes": "the element on its upper face, at 5.0 atoms per nm²", "about": "These values are gathered from the members' own records, and the series may have further members that aren't given here. A pair of members is compared in the methods that have both. The methods disagree on it if two put it in opposite orders, each by more than any stated margin, and it's otherwise too close to tell if one is within that margin. Signs are counted likewise. A percentage is null where the mean size is within the margin. Agreement between methods doesn't show that they're right.", "quantities": [{"quantity": "the change in the ballistic conductance along [1-10], in % of the bare film's", "methods_and_checks": ["Plane-wave DFT in VASP, for perfect, free-standing cuts through the crystal, relaxed in r²SCAN, and scaled to each other method's lattice. The cover has one atom in each repeat of the bare film, or 5.0 per nm². It's perfectly ordered, so it changes the bands but scatters nothing. Its atoms lie 3.8 Å apart, in rows that are 5.3 Å apart and run at 0° to [1-10] and 90° to [001]. Sizes are nominal. The ballistic conductance counts the open channels at 300 K, and isn't a resistivity. It hasn't been checked against measurements."], "members": [{"member": "Cl", "r²SCAN": -31.0, "PBEsol": -31.0, "RPBE": -33.0}, {"member": "F", "r²SCAN": -27.0, "PBEsol": -27.0, "RPBE": -27.0}, {"member": "H", "r²SCAN": -10.0, "PBEsol": -10.0, "RPBE": -10.0}, {"member": "N", "r²SCAN": -33.0, "PBEsol": -30.0, "RPBE": -32.0}, {"member": "O", "r²SCAN": -19.0, "PBEsol": -19.0, "RPBE": -19.0}], "agreement": {"margin": 3.0, "all methods": {"on_each_member's_sign": {"agree": 5, "disagree": 0}, "on_each_pair's_order": {"agree": 8, "disagree": 0, "too_close_to_tell": 2}}, "PBEsol against r²SCAN": {"on_each_member's_sign": {"agree": 5, "disagree": 0}, "on_each_pair's_order": {"agree": 8, "disagree": 0, "too_close_to_tell": 2}, "mean_difference": 0.6, "mean_absolute_difference_as_percent_of_the_mean_size": 2.5, "mean_absolute_difference_in_changes_between_members_as_percent_of_their_mean_size": 10.3}, "RPBE against r²SCAN": {"on_each_member's_sign": {"agree": 5, "disagree": 0}, "on_each_pair's_order": {"agree": 9, "disagree": 0, "too_close_to_tell": 1}, "mean_difference": -0.2, "mean_absolute_difference_as_percent_of_the_mean_size": 2.5, "mean_absolute_difference_in_changes_between_members_as_percent_of_their_mean_size": 10.3}}}, {"quantity": "the change in the ballistic conductance along [001], in % of the bare film's", "methods_and_checks": ["Plane-wave DFT in VASP, for perfect, free-standing cuts through the crystal, relaxed in r²SCAN, and scaled to each other method's lattice. The cover has one atom in each repeat of the bare film, or 5.0 per nm². It's perfectly ordered, so it changes the bands but scatters nothing. Its atoms lie 3.8 Å apart, in rows that are 5.3 Å apart and run at 0° to [1-10] and 90° to [001]. Sizes are nominal. The ballistic conductance counts the open channels at 300 K, and isn't a resistivity. It hasn't been checked against measurements."], "members": [{"member": "Cl", "r²SCAN": -43.0, "PBEsol": -44.0, "RPBE": -44.0}, {"member": "F", "r²SCAN": -51.0, "PBEsol": -51.0, "RPBE": -50.0}, {"member": "H", "r²SCAN": -28.0, "PBEsol": -28.0, "RPBE": -28.0}, {"member": "N", "r²SCAN": -35.0, "PBEsol": -35.0, "RPBE": -35.0}, {"member": "O", "r²SCAN": -18.0, "PBEsol": -24.0, "RPBE": -25.0}], "agreement": {"margin": 3.0, "all methods": {"on_each_member's_sign": {"agree": 5, "disagree": 0}, "on_each_pair's_order": {"agree": 9, "disagree": 0, "too_close_to_tell": 1}}, "PBEsol against r²SCAN": {"on_each_member's_sign": {"agree": 5, "disagree": 0}, "on_each_pair's_order": {"agree": 10, "disagree": 0}, "mean_difference": -1.4, "mean_absolute_difference_as_percent_of_the_mean_size": 4.0, "mean_absolute_difference_in_changes_between_members_as_percent_of_their_mean_size": 16.0}, "RPBE against r²SCAN": {"on_each_member's_sign": {"agree": 5, "disagree": 0}, "on_each_pair's_order": {"agree": 9, "disagree": 0, "too_close_to_tell": 1}, "mean_difference": -1.4, "mean_absolute_difference_as_percent_of_the_mean_size": 5.1, "mean_absolute_difference_in_changes_between_members_as_percent_of_their_mean_size": 21.0}}}]}